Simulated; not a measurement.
{"material": "amorphous Si₄₆La₄₁Ta₁₃ oxide", "family": "silicate, aluminate and oxynitride glasses", "design": {"Al": 0, "Mg": 0, "Sr": 0, "La": 41, "Y": 0, "Sc": 0, "Ta": 13, "Ti": 0, "nitrogen": 0}, "nominal_atomic_percent": {"Si": 16.08, "La": 14.34, "Ta": 4.54, "O": 65.03}, "method": "One small cell of this glass, which a learned potential quenched from the melt. r²SCAN in the DFT code relaxed the atoms without spin, in a cell whose volume the potential had set, and HSE06 was run on the result. A gap lies between a cell's highest filled and lowest empty levels at Γ, so tail and defect states count. The formation energy is from the elements' crystals and O₂ and N₂ molecules, with no correction. The quench is many orders of magnitude faster than any real melt's, and the glass has no hydrogen or pores, so a deposited film may be denser or lighter. This composition may crystallise or unmix when it is really melted.", "check_against_measurements": "None of these values has been checked against measurements.", "atoms_in_the_cell": {"La": 12, "O": 54, "Si": 13, "Ta": 4}, "shows_crystalline_order": false, "formation_energy_ev_per_atom": -3.292, "r2scan_gap_ev": 4.254, "hse06_gap_ev": 5.447, "relaxation": {"converged": true, "steps": 8, "energy_change_ev": -0.153, "largest_force_left_ev_per_angstrom": 0.028}, "structure_from_the_learned_potential": {"cubic_cell_side_angstrom": 10.691, "positions_angstrom": {"La": [[8.402, 3.136, 6.456], [1.267, 4.766, 1.127], [4.731, 2.772, 6.108], [1.055, 3.689, 5.071], [2.828, 5.659, 7.98], [10.254, 10.283, 4.25], [2.48, 7.763, 4.686], [8.979, 6.115, 2.801], [5.903, 3.232, 1.888], [6.709, 0.62, 9.311], [2.645, 9.897, 8.697], [3.047, 0.288, 1.943]], "O": [[3.207, 5.791, 10.511], [4.419, 3.604, 3.823], [6.525, 4.433, 5.737], [3.747, 0.509, 4.468], [9.787, 5.201, 5.385], [4.603, 6.096, 4.751], [10.218, 9.548, 1.676], [9.442, 5.044, 0.602], [1.81, 9.147, 0.245], [1.33, 1.264, 4.794], [4.996, 2.77, 10.049], [10.468, 7.623, 4.484], [4.737, 9.234, 2.87], [7.636, 3.021, 10.603], [6.629, 9.986, 0.419], [9.509, 2.196, 4.631], [3.057, 1.051, 6.967], [9.4, 7.369, 6.985], [7.997, 3.601, 2.874], [0.936, 1.054, 1.285], [3.778, 7.85, 7.446], [1.885, 9.657, 5.855], [2.916, 4.147, 6.313], [0.283, 3.343, 7.345], [6.438, 2.613, 7.884], [5.311, 1.13, 2.458], [5.851, 5.196, 0.062], [7.228, 9.811, 3.221], [8.771, 1.228, 8.064], [5.001, 9.93, 8.471], [9.984, 9.529, 8.371], [4.998, 7.668, 0.644], [1.198, 6.531, 6.345], [0.688, 1.062, 8.723], [2.254, 3.171, 9.303], [7.157, 6.452, 4.107], [5.409, 9.436, 5.575], [3.335, 0.85, 10.24], [5.018, 4.927, 8.11], [6.272, 6.908, 6.62], [7.41, 9.026, 7.928], [10.384, 3.232, 9.889], [6.464, 1.393, 5.08], [2.331, 5.391, 3.553], [0.596, 7.028, 1.569], [9.419, 0.425, 10.417], [7.667, 7.494, 1.587], [4.53, 5.514, 2.134], [9.252, 1.263, 2.262], [8.184, 4.595, 8.821], [3.094, 2.993, 1.138], [8.996, 9.793, 5.943], [1.691, 9.104, 2.903], [10.62, 3.676, 2.782]], "Si": [[3.923, 5.103, 3.603], [9.873, 0.387, 8.848], [0.938, 8.605, 1.498], [0.744, 2.72, 8.731], [2.522, 0.452, 5.559], [6.232, 5.959, 5.292], [3.398, 2.455, 10.344], [4.595, 6.125, 0.593], [10.329, 6.682, 5.823], [8.926, 3.996, 10.206], [9.325, 2.71, 3.092], [8.909, 8.898, 7.261], [10.17, 0.44, 1.167]], "Ta": [[5.753, 0.03, 4.023], [6.257, 4.086, 9.148], [5.551, 8.593, 7.185], [6.328, 8.749, 1.726]]}}, "structure_relaxed_by_dft": {"cubic_cell_side_angstrom": 10.691, "positions_angstrom": {"La": [[8.432, 3.176, 6.484], [1.267, 4.771, 1.158], [4.751, 2.774, 6.144], [1.073, 3.703, 5.082], [2.835, 5.664, 7.965], [10.23, 10.272, 4.277], [2.52, 7.813, 4.655], [8.971, 6.17, 2.786], [5.935, 3.239, 1.928], [6.736, 0.59, 9.309], [2.665, 9.929, 8.671], [3.054, 0.275, 1.928]], "O": [[3.186, 5.789, 10.524], [4.381, 3.576, 3.845], [6.55, 4.428, 5.699], [3.732, 0.492, 4.491], [9.789, 5.229, 5.376], [4.587, 6.083, 4.747], [10.214, 9.564, 1.685], [9.451, 5.036, 0.602], [1.794, 9.13, 0.222], [1.319, 1.277, 4.803], [4.981, 2.753, 10.003], [10.492, 7.66, 4.499], [4.707, 9.21, 2.863], [7.635, 3.017, 10.622], [6.511, 10.056, 0.481], [9.496, 2.222, 4.638], [3.04, 1.054, 6.968], [9.428, 7.37, 6.988], [8.038, 3.642, 2.863], [0.947, 1.071, 1.238], [3.782, 7.851, 7.479], [1.86, 9.669, 5.871], [2.921, 4.141, 6.355], [0.287, 3.342, 7.357], [6.474, 2.603, 7.897], [5.337, 1.133, 2.488], [5.825, 5.175, 0.046], [7.189, 9.778, 3.25], [8.789, 1.218, 8.063], [5.018, 9.995, 8.401], [10.005, 9.526, 8.369], [4.996, 7.641, 0.663], [1.224, 6.516, 6.333], [0.694, 1.049, 8.74], [2.244, 3.161, 9.295], [7.109, 6.467, 4.05], [5.356, 9.377, 5.57], [3.331, 0.847, 10.227], [5.034, 4.901, 8.088], [6.297, 6.91, 6.58], [7.414, 9.012, 7.929], [10.365, 3.218, 9.878], [6.454, 1.345, 5.119], [2.33, 5.39, 3.54], [0.578, 7.037, 1.579], [9.414, 0.415, 10.416], [7.675, 7.54, 1.549], [4.541, 5.486, 2.144], [9.27, 1.288, 2.252], [8.173, 4.587, 8.836], [3.122, 2.989, 1.123], [8.978, 9.786, 5.956], [1.696, 9.126, 2.877], [10.664, 3.66, 2.801]], "Si": [[3.919, 5.084, 3.608], [9.886, 0.378, 8.853], [0.927, 8.608, 1.485], [0.737, 2.705, 8.737], [2.496, 0.459, 5.566], [6.233, 5.957, 5.264], [3.394, 2.451, 10.329], [4.58, 6.102, 0.6], [10.359, 6.696, 5.818], [8.917, 3.987, 10.221], [9.343, 2.729, 3.095], [8.915, 8.886, 7.271], [10.19, 0.452, 1.163]], "Ta": [[5.737, 0.021, 4.025], [6.257, 4.075, 9.143], [5.555, 8.578, 7.177], [6.3, 8.74, 1.719]]}}, "run_times": ["a learned potential's quench at 7 K/ps in LAMMPS, 4 melts to a run, 4 runs (400 to 403 atoms): 4,229 to 4,302 s each on 4 vCPUs (AMD EPYC).", "a learned potential's quench of 6 small cells in LAMMPS (83 atoms): 186 s on 4 vCPUs (AMD EPYC).", "r²SCAN relaxation, 6 runs (77 to 83 atoms): 43 to 101 s each on 16 vCPUs (AMD EPYC, Intel Xeon).", "r²SCAN single point, 6 runs (77 to 83 atoms): 7 to 13 s each on 16 vCPUs (AMD EPYC, Intel Xeon).", "HSE06 single point, 6 runs (77 to 83 atoms): 16 to 62 s each on 16 vCPUs (AMD EPYC, Intel Xeon)."]}